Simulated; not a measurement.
{"property": "cleavage with guests", "host": "Si", "host_structure": "diamond-cubic", "plane": "(1 1 1)", "guest": "Pb on Si sites", "coverage": "1.95 per nm², which is 1 in 4 of the plane's own cells", "series": ["The cleavage of diamond-cubic Si on (1 1 1), with guests on Si sites, 1 in 4 cells", "The cleavage of diamond-cubic Si on (1 1 1), with Pb on Si sites"], "definition": "The guests lie in an ordered sheet at the cut. The work of separation is the energy to part the crystal at a cut, per unit area, and so is the sum of the two new faces' energies. The rigid one moves the two sides apart with no atom relaxed, and the traction is its slope with the opening. The relaxed work's change for each guest is the guest's energy on the new face less that in the crystal, which is the segregation energy in Rice and Wang's theory of embrittlement. A negative one weakens the crystal. The number of guests is fixed, as in a fast fracture, and every cell is neutral. The relaxed work takes them from their lowest form in the crystal to their lowest on a face, and the rigid one parts the crystal as it has relaxed around them. The rigid values are those of one cut. The cut one layer further along, or one that leaves the guests on the other half, can be weaker. Other defects of the same atoms in the crystal, such as an interstitial guest beside a vacancy, weren't searched, and may be lower. The z axis is the plane's normal, so a slab's upper face is (1 1 1).", "method": "r²SCAN in VASP 6.6.1 (a patched build), on 48 sites that are 18.8 Å thick, in a cell of 7.69 × 7.69 Å at 60°, with about 12.5 Å of vacuum once they're apart. The learned potential PET-MAD ranked the plane's cuts, of which r²SCAN's lowest was taken, and searched the clean faces for a reconstruction in this cell. It then relaxed the guest from the faces' outermost Si sites, and from each sort of Si site in the crystal, in 101 relaxations. r²SCAN relaxed the lowest forms, and every value and structure here is DFT's. In the crystal the plane's lattice and the cell's lean were held, and its height relaxed on the coarser mesh, so the traction at no opening isn't quite zero. Moments were tried with the guest in the crystal and on a face. Proposed forms in which a layer peels off, or a whole dense plane of a clean face slides onto other sites, were left out, since in a metastable crystal they begin another phase. The slab's middle, with 16 of its atoms, was held as in the crystal. The rest was relaxed on 9 k-points, and the energy is on 25 k-points, with Gaussian smearing of 0.1 eV and, where its faces differ, a dipole correction. A relaxation had that only if the slab has a gap and its two vacuum levels differ by over 1 eV. The closed cell has the same points in the plane, and its cut was opened by lengthening its third vector, with fewer points along that as it opens. All values are from plane waves to 600 eV and the PAW datasets Si and Pb_d_GW (but Pb_d in HSE06). Stresses were corrected for the basis's Pulay stress. Moments, parallel on each face, were tried on the atoms that lose bonds, in the rigid cut and in any low slab with a gap under 0.6 eV. A magnetic state is given if it's over 4 meV lower, so where moments are just setting in, a traction can be too high by a few per cent of the peak. PBEsol and r²SCAN+rVV10 repeated the key energies, and the traction at r²SCAN's peak, as single points on its structures, strained to their own lattices, but for r²SCAN+rVV10, which is on r²SCAN's. HSE06 repeated the relaxed work on the unstrained structures and 4 k-points, with r²SCAN's change to the finer mesh added. The other functionals had the starting moments of r²SCAN's magnetic states, and tried no others. Bader's charges are from critic2. Its grid moves them by up to 0.07 e among the perfect crystal's like atoms, whose mean is given. In Si's buckled faces they make the raised atoms positive, though those are usually held to take the electrons, so they aren't a measure of how the dangling bonds are filled. Neighbours are listed out to 2.87 Å, or to 1.22 times the nearest one's distance if that is more, and gaps are those on the k-mesh. There is no spin–orbit coupling, zero-point motion or temperature.", "known_errors": "Values of this sort haven't been checked against measurements. In a few tests, a finer k-mesh, a thicker slab or single points in a second code, our DFT code, moved a guest's change in the relaxed work by about 0.01 eV, or under 1% of its cell's work. A harder search of 9 random cases moved none by over 0.01 eV. Those forms are included, but a face, or a guest on a site, may have a lower one too. The changes in the rigid work and the traction depend far more on the guest's form, and on how it lies to the cut: with N in AlN, two equally low forms give the first as 0.0 and −1.0 eV. ", "doubts": ["Some of these results are doubtful; see the notes after them."], "change_in_the_relaxed_work_eV_per_guest": {"r2SCAN": -1.48, "PBEsol": -1.37, "r2SCAN+rVV10": -1.42, "HSE06": -1.48}, "agreement_on_that_change": "The methods agree on the sign. They span 0.11 eV, or 8% of their mean size.", "change_in_the_relaxed_work_percent": {"r2SCAN": -15.3, "PBEsol": -15.2, "r2SCAN+rVV10": -13.5, "HSE06": -15.1}, "change_in_the_rigid_work_eV_per_guest": {"r2SCAN": -0.66, "PBEsol": -0.72, "r2SCAN+rVV10": -0.64}, "change_in_the_peak_traction_percent": {"r2SCAN": -6.7, "PBEsol": -6.8, "r2SCAN+rVV10": -6.4}, "agreement_on_the_traction's_change": "The methods agree on the sign. They span 0.4 percentage points, or 6% of their mean size.", "relaxed_work_of_separation_J_per_m2": {"with_guests": {"r2SCAN": 2.57, "PBEsol": 2.41, "r2SCAN+rVV10": 2.85, "HSE06": 2.6}, "clean": {"r2SCAN": 3.03, "PBEsol": 2.84, "r2SCAN+rVV10": 3.3, "HSE06": 3.06}}, "peak_traction_GPa": {"with_guests": {"r2SCAN": 20.8, "PBEsol": 19.9, "r2SCAN+rVV10": 21.3}, "clean": {"r2SCAN": 22.2, "PBEsol": 21.4, "r2SCAN+rVV10": 22.7}}, "cut": {"bonds_broken_in_the_cell": "4 Si–Si of 2.36 Å", "outermost_atoms": "4 Si on both faces", "gap_between_its_atomic_planes_ang": 2.36}, "perfect_crystal_r2SCAN": {"space_group": "Fd-3m (227)", "conventional_cell_to_which_the_indices_refer": {"a_ang": 5.44}, "gap_eV": 0.8, "atoms": [{"element": "Si", "neighbours_ang": "4 Si at 2.356", "bader_charge_e": 0.0}]}, "guest_in_the_crystal_r2SCAN": {"distance_from_the_cut's_middle_ang": 1.14, "neighbours_ang": "3 Si at 2.539, 1 Si at 2.575", "bader_charge_e": -0.22, "expansion_along_the_normal_ang": 0.14, "gap_eV": 0.5, "starts_on_the_coarser_mesh": [{"start": "one of the search's", "ended": "as the one given"}, {"start": "a shake of the best", "energy_eV": 0.0}], "structure": {"cell_ang": [[7.693, 0.0, 0.0], [3.847, 6.663, 0.0], [0.0, 0.0, 18.981]], "atoms_ang": ["Si 1.923 1.110 1.427", "Si 3.876 2.238 2.036", "Si 3.867 2.233 4.390", "Si 5.770 3.331 5.210", "Si 5.770 3.331 7.544", "Si 7.693 4.442 8.308", "Si 7.689 4.439 10.661", "Si 9.617 5.552 11.409", "Si 9.617 5.552 13.739", "Si 11.516 6.649 14.578", "Si 11.412 6.589 16.919", "Si 3.842 4.445 1.185", "Si 5.770 5.518 2.036", "Si 5.770 5.529 4.390", "Si 7.694 6.662 5.152", "Si 7.694 6.662 7.515", "Si 9.617 7.773 8.308", "Si 9.617 7.778 10.661", "Si 11.539 8.884 11.461", "Si 11.539 8.884 13.826", "Si 13.463 10.022 14.578", "Si 13.463 10.142 16.919", "Si 15.384 11.106 17.789", "Si 5.770 1.105 1.185", "Si 7.664 2.238 2.036", "Si 7.673 2.233 4.390", "Si 9.617 3.332 5.152", "Si 9.617 3.332 7.515", "Si 11.540 4.442 8.308", "Si 11.544 4.439 10.661", "Si 13.463 5.551 11.461", "Si 13.463 5.551 13.826", "Si 15.411 6.649 14.578", "Si 15.515 6.589 16.919", "Si 17.310 7.770 17.789", "Si 7.698 4.445 1.185", "Si 9.617 5.552 1.990", "Si 9.617 5.552 4.357", "Si 11.540 6.662 5.152", "Si 11.539 6.662 7.515", "Si 13.463 7.773 8.306", "Si 13.463 7.773 10.670", "Si 15.387 8.884 11.461", "Si 15.388 8.884 13.826", "Si 17.310 9.994 14.621", "Si 17.310 9.994 16.986", "Si 19.236 11.106 17.789", "Pb 13.463 7.773 17.832"]}}, "guest_on_a_face_r2SCAN": {"face": "upper", "height_over_the_host's_outermost_atom_ang": 1.24, "neighbours_ang": "2 Si at 2.709, 1 Si at 2.786", "bader_charge_e": 0.26, "slab_gap_eV": 0.28, "ionisation_energy_of_the_highest_filled_level_which_may_be_a_surface_state_eV": {"upper_face": 4.37, "lower_face": 4.92}, "starts_on_the_coarser_mesh": [{"start": "one of the search's", "energy_eV": 0.44, "face": "upper", "height_over_the_host's_outermost_atom_ang": 1.44, "neighbours_ang": "3 Si at 2.712"}, {"start": "one of the search's", "ended": "as the one given"}, {"start": "one of the search's", "energy_eV": 0.0}, {"start": "one of the search's", "energy_eV": 0.54, "face": "upper", "height_over_the_host's_outermost_atom_ang": -0.59, "neighbours_ang": "2 Si at 2.555, 1 Si at 2.572"}, {"start": "a trial of moments", "energy_eV": 0.14, "face": "upper", "height_over_the_host's_outermost_atom_ang": 1.35, "neighbours_ang": "3 Si at 2.708", "moment_muB": 0.0}, {"start": "a trial of moments on the proposal", "energy_eV": 0.15, "face": "upper", "height_over_the_host's_outermost_atom_ang": 1.29, "neighbours_ang": "3 Si at 2.709", "moment_muB": 0.0}, {"start": "a trial of moments on the proposal", "energy_eV": 0.01}, {"start": "a trial of moments on the proposal", "energy_eV": 0.01}, {"start": "a trial of moments on the proposal", "energy_eV": 0.55, "face": "upper", "height_over_the_host's_outermost_atom_ang": -0.6, "neighbours_ang": "2 Si at 2.554, 1 Si at 2.573"}, {"start": "a shake of the best", "energy_eV": 0.0}, {"start": "a shake of a magnetic form", "energy_eV": 0.15, "face": "upper", "height_over_the_host's_outermost_atom_ang": 1.31, "neighbours_ang": "3 Si at 2.709", "moment_muB": 0.0}], "structure": {"cell_ang": [[7.693, 0.0, 0.0], [3.847, 6.663, 0.0], [0.0, 0.0, 29.0]], "atoms_ang": ["Si 1.922 0.014 6.337", "Si 3.845 1.140 5.853", "Si 3.845 2.282 9.403", "Si 5.769 3.316 10.250", "Si 5.768 3.331 12.532", "Si 7.692 4.442 13.317", "Si 7.692 4.442 15.672", "Si 9.615 5.552 16.458", "Si 9.632 5.560 18.745", "Si 11.538 6.614 19.627", "Si 13.451 8.886 22.861", "Si 3.845 3.111 7.169", "Si 5.768 4.500 7.119", "Si 5.768 5.480 9.337", "Si 7.692 6.652 10.077", "Si 7.692 6.663 12.532", "Si 9.615 7.773 13.317", "Si 9.615 7.773 15.672", "Si 11.538 8.883 16.458", "Si 11.538 8.890 18.898", "Si 13.469 10.048 19.621", "Si 13.515 10.962 21.834", "Si 15.385 12.425 21.865", "Si 5.768 0.014 6.337", "Si 7.692 1.139 5.855", "Si 7.692 2.282 9.403", "Si 9.615 3.316 10.250", "Si 9.615 3.331 12.532", "Si 11.538 4.442 13.317", "Si 11.538 4.442 15.672", "Si 13.462 5.552 16.458", "Si 13.444 5.560 18.745", "Si 15.385 6.558 19.603", "Si 15.385 7.790 22.598", "Si 17.319 8.886 22.861", "Si 7.692 3.112 7.169", "Si 9.615 4.500 7.119", "Si 9.615 5.480 9.337", "Si 11.538 6.651 10.078", "Si 11.538 6.663 12.532", "Si 13.462 7.773 13.317", "Si 13.462 7.773 15.672", "Si 15.385 8.883 16.458", "Si 15.385 8.860 18.908", "Si 17.302 10.048 19.621", "Si 17.255 10.962 21.834", "Si 19.232 12.262 21.822", "Pb 11.538 7.423 24.102"]}}, "clean_slab_r2SCAN": {"ionisation_energy_of_the_highest_filled_level_which_may_be_a_surface_state_eV": 4.97, "largest_move_from_the_crystal's_sites_ang": 1.62, "gain_over_the_plane's_own_cell_by_reconstructing_J_per_m2": 0.12}, "rigid_opening_with_guests_r2SCAN": {"columns": ["opening_ang", "energy_J_per_m2", "traction_GPa", "gap_eV", "largest_moment_muB"], "rows": ["0 | 0.0 | 0.02 | 0.5 | –", "0.25 | 0.233 | 15.9 | 0.45 | –", "0.45 | 0.6 | 20.1 | 0.38 | –", "0.6 | 0.908 | 20.8 | 0.32 | –", "0.65 | 1.012 | 20.7 | 0.29 | –", "0.9 | 1.515 | 19.2 | 0.16 | –", "1.4 | 2.344 | 12.8 | 0.0 | 0.1", "2.2 | 2.85 | 2.54 | 0.0 | 0.24", "apart | 2.988 | – | 0.0 | 0.26"]}, "rigid_opening_clean_r2SCAN": {"columns": ["opening_ang", "energy_J_per_m2", "traction_GPa", "gap_eV", "largest_moment_muB"], "rows": ["0 | 0.0 | 0.01 | 0.81 | –", "0.25 | 0.252 | 17.1 | 0.78 | –", "0.45 | 0.648 | 21.6 | 0.74 | –", "0.6 | 0.979 | 22.2 | 0.7 | –", "0.65 | 1.09 | 22.2 | 0.68 | –", "0.9 | 1.627 | 20.5 | 0.51 | –", "1.4 | 2.517 | 13.9 | 0.2 | 0.09", "2.2 | 3.052 | 2.63 | 0.53 | 0.24", "apart | 3.193 | – | 0.68 | 0.26"]}, "notes_on_the_results": {"doubts": ["The clean slab's relaxation reaches its held middle, whose bonds changed by up to 4.2% and whose forces reach 0.6 eV/Å. So a thicker slab may give a lower work."]}, "run_times": ["r²SCAN relaxation of the crystal, in VASP (2 atoms): 70 s on 16 vCPUs (AMD EPYC).", "a search of cuts and their faces on the learned potential PET-MAD (12 atoms): 92 s on 16 vCPUs (AMD EPYC).", "r²SCAN relaxation of a slab, in VASP, 2 runs (12 atoms): 86 to 318 s each on 16 vCPUs (AMD EPYC).", "r²SCAN relaxation of a slab, from a shake, in VASP (12 atoms): 446 s on 16 vCPUs (AMD EPYC).", "a search of faces in a wider cell on the learned potential PET-MAD (48 atoms): 636 s on 16 vCPUs (AMD EPYC).", "r²SCAN relaxation of a slab, in VASP, 11 runs (48 atoms): 457 to 11,152 s each on 32 vCPUs (AMD EPYC, Intel Xeon).", "r²SCAN trial of moments, in VASP, 6 runs (48 atoms): 567 to 1,904 s each on 32 vCPUs (AMD EPYC, Intel Xeon).", "r²SCAN relaxation of a slab, from a shake, in VASP, 3 runs (48 atoms): 702 to 3,008 s each on 32 vCPUs (AMD EPYC, Intel Xeon).", "a search of a guest's sites on the learned potential PET-MAD (48 atoms): 384 s on 16 vCPUs (AMD EPYC).", "r²SCAN single point of the closed cell, in VASP, 5 runs (48 atoms): 81 to 289 s each on 32 vCPUs (AMD EPYC).", "r²SCAN single point of a slab, in VASP, 6 runs (48 atoms): 183 to 1,488 s each on 32 vCPUs (AMD EPYC, Intel Xeon).", "r²SCAN single point of a partly opened cut, in VASP, 14 runs (48 atoms): 276 to 1,250 s each on 32 vCPUs (AMD EPYC, Intel Xeon).", "PBEsol relaxation of the crystal, in VASP (2 atoms): 32 s on 16 vCPUs (AMD EPYC).", "PBEsol single point of the closed cell, in VASP, 2 runs (48 atoms): 170 to 226 s each on 32 vCPUs (AMD EPYC, Intel Xeon).", "PBEsol single point of a slab, in VASP, 4 runs (48 atoms): 252 to 405 s each on 32 vCPUs (AMD EPYC).", "PBEsol single point of a partly opened cut, in VASP, 2 runs (48 atoms): 192 to 281 s each on 32 vCPUs (AMD EPYC).", "r²SCAN+rVV10 single point of the closed cell, in VASP, 2 runs (48 atoms): 170 to 253 s each on 32 vCPUs (AMD EPYC).", "r²SCAN+rVV10 single point of a slab, in VASP, 4 runs (48 atoms): 531 to 1,527 s each on 32 vCPUs (AMD EPYC, Intel Xeon).", "r²SCAN+rVV10 single point of a partly opened cut, in VASP, 2 runs (48 atoms): 372 to 390 s each on 32 vCPUs (AMD EPYC).", "HSE06 single point of the closed cell, in VASP, 2 runs (48 atoms): 252 to 539 s each on 32 vCPUs (AMD EPYC, Intel Xeon).", "HSE06 single point of a slab, in VASP, 2 runs (48 atoms): 743 to 1,158 s each on 32 vCPUs (AMD EPYC).", "r²SCAN relaxation of the crystal with its guest, in VASP (48 atoms): 407 s on 32 vCPUs (AMD EPYC).", "r²SCAN relaxation of the crystal with its guest, from a shake, in VASP (48 atoms): 501 s on 32 vCPUs (AMD EPYC)."]}